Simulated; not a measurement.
{"formula": "Sn2GeS4", "space_group": "P2_1/c", "property": "band gap", "method": {"name": "HSE06, without phonons or spin–orbit coupling, but for the values that name the coupling", "program": "dft", "known_error": "In our tests on 150 semiconductors to which it gave 1 to 4 eV, HSE06 missed the measured gap by 0.3 eV on average, and was up to about 1 eV too narrow in ionic ones."}, "notes": ["HSE06's band edges were sought on its k-mesh, at points where the ground state's bands lie at or near their edges, and where its own levels pointed to a narrower gap. So a place that symmetry doesn't fix is usually taken from those bands, and is only rough.", "The change that spin–orbit coupling makes to the gap is from HSE06 made self-consistent with it.", "Coordinates of k are in the reciprocal axes of the conventional cell."], "values": {"band_gap_eV": 2.18, "gap_type": "indirect", "valence_top_at": "near k = (0.43, 0, 0.15)", "conduction_bottom_at": "Γ", "least_direct_gap_eV": 2.33, "least_direct_gap_at": "Γ", "band_gap_with_spin_orbit_eV": 2.17, "least_direct_gap_with_spin_orbit_eV": 2.32}, "structure": {"cell": {"a": 8.318, "b": 8.289, "c": 11.456, "beta": 117.79}, "sites": [["Sn", "4e", -0.0096, 0.2375, 0.1014], ["Sn", "4e", 0.4488, 0.6538, 0.6984], ["Ge", "4e", 0.2966, 0.216, 0.477], ["S", "4e", 0.0544, 0.1288, 0.9095], ["S", "4e", 0.248, 0.0331, 0.6008], ["S", "4e", 0.3046, 0.1191, 0.298], ["S", "4e", 0.4406, 0.6756, 0.3909]], "relaxed_in": "r²SCAN+rVV10", "starting_structure": "a guess, made by putting other elements into another crystal's structure, and relaxing or resizing it with learned potentials"}, "ground_state": {"method": "r²SCAN+rVV10", "program": "dft", "energy_above_hull_meV_per_atom": 22, "band_gap_eV": 1.67, "band_gap_with_spin_orbit_eV": 1.66, "magnetic_order": "none"}, "run_times": {"this_property": ["HSE06 single point with band energies (28 atoms, 18 k-points, bands at 7 k-points): 33 s on 32 vCPUs (AMD EPYC).", "HSE06 single point with band energies (28 atoms, 6 k-points, bands at 1 k-point): 20 s on 16 vCPUs (AMD EPYC).", "HSE06+SOC single point with band energies (28 atoms, 6 k-points, bands at 1 k-point): 83 s on 32 vCPUs (AMD EPYC).", "Together these used 67 vCPU-minutes."]}}